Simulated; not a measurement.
{"series": "Paramagnetic pairs with Zn on a site of Ga in β-Ga₂O₃, at the charge -1", "what_changes": "its partner (a small v is a vacancy)", "about": "These values are gathered from the members' own records, and the series may have further members that aren't given here. A pair of members is compared in the methods that have both. The methods disagree on it if two put it in opposite orders, each by more than any stated margin, and it's otherwise too close to tell if one is within that margin. Signs are counted likewise. A percentage is null where the mean size is within the margin. Agreement between methods doesn't show that they're right.", "quantities": [{"quantity": "the principal hyperfine coupling of ⁶⁹Ga, for the shell and along the axis where it's largest in HSE06, in MHz", "methods_and_checks": ["These are calculated by DFT in VASP, in HSE06, a dielectric-dependent PBE0, r²SCAN and PBEsol, all at HSE06's static structure, with no spin–orbit coupling. Even in the hybrids, a small isotropic part can be off by tens of per cent or more for that reason, as each record's tests on radicals show. Each cell has one k-point. For the same spin density a coupling goes as 1/S. Against measured couplings, HSE06's median error in size was 7% for nuclei other than transition-metal guests' own, which passed our check, and 39% for those, which missed it: d³ and d⁵ ions were too small, and the d⁷ and d⁸ ions of Co, Ni and Cu too large."], "members": [{"member": "Be_Ga, S = 1/2", "note": "on site 1 of Ga's 2 kinds (4 O at a mean 1.84 Å in the crystal) and site 2 of Ga's 2 kinds (6 O at a mean 2.00 Å in the crystal)", "HSE06": -54.6, "DD-PBE0": -54.1, "r²SCAN": -56.6, "PBEsol": -58.7}, {"member": "Ca_Ga, S = 1/2", "note": "on site 1 of Ga's 2 kinds (4 O at a mean 1.84 Å in the crystal) and site 2 of Ga's 2 kinds (6 O at a mean 2.00 Å in the crystal)", "HSE06": -80.1, "DD-PBE0": -79.8, "r²SCAN": -79.7, "PBEsol": -65.4}, {"member": "Fe_Ga, S = 5/2", "note": "on site 1 of Ga's 2 kinds (4 O at a mean 1.84 Å in the crystal) and site 2 of Ga's 2 kinds (6 O at a mean 2.00 Å in the crystal)", "HSE06": 9.25, "DD-PBE0": 9.08, "r²SCAN": 11.6, "PBEsol": 15.8}, {"member": "Mg_Ga, S = 1/2", "note": "on site 1 of Ga's 2 kinds (4 O at a mean 1.84 Å in the crystal) and site 2 of Ga's 2 kinds (6 O at a mean 2.00 Å in the crystal)", "HSE06": -80.6, "DD-PBE0": -80.3, "r²SCAN": -80.7, "PBEsol": -66.6}, {"member": "Ti_Ga, S = 1/2", "note": "on site 1 of Ga's 2 kinds (4 O at a mean 1.84 Å in the crystal) and site 2 of Ga's 2 kinds (6 O at a mean 2.00 Å in the crystal); the PAW file's error in its metal's a is large. In PBEsol this coupling differs between the one k-point and a mesh by 24% of the larger.", "HSE06": 122.0, "DD-PBE0": 118.0, "r²SCAN": 234.0, "PBEsol": 305.0}, {"member": "Zn_Ga, S = 1/2", "note": "on site 1 of Ga's 2 kinds (4 O at a mean 1.84 Å in the crystal) and site 1 of Ga's 2 kinds (4 O at a mean 1.84 Å in the crystal)", "HSE06": -67.9, "DD-PBE0": -67.6, "r²SCAN": -67.8, "PBEsol": -60.9}], "agreement": {"margin": 1.0, "all methods": {"on_each_member's_sign": {"agree": 6, "disagree": 0}, "on_each_pair's_order": {"agree": 14, "disagree": 0, "too_close_to_tell": 1}}, "DD-PBE0 against HSE06": {"on_each_member's_sign": {"agree": 6, "disagree": 0}, "on_each_pair's_order": {"agree": 14, "disagree": 0, "too_close_to_tell": 1}, "mean_difference": -0.462, "mean_absolute_difference_as_percent_of_the_mean_size": 1.3, "mean_absolute_difference_in_changes_between_members_as_percent_of_their_mean_size": 1.8}, "r²SCAN against HSE06": {"on_each_member's_sign": {"agree": 6, "disagree": 0}, "on_each_pair's_order": {"agree": 14, "disagree": 0, "too_close_to_tell": 1}, "mean_difference": 18.8, "mean_absolute_difference_as_percent_of_the_mean_size": 28.2, "mean_absolute_difference_in_changes_between_members_as_percent_of_their_mean_size": 44.6}, "PBEsol against HSE06": {"on_each_member's_sign": {"agree": 6, "disagree": 0}, "on_each_pair's_order": {"agree": 14, "disagree": 0, "too_close_to_tell": 1}, "mean_difference": 36.9, "mean_absolute_difference_as_percent_of_the_mean_size": 55.3, "mean_absolute_difference_in_changes_between_members_as_percent_of_their_mean_size": 74.7}}}, {"quantity": "the principal hyperfine coupling of ¹⁷O, for the shell and along the axis where it's largest in HSE06, in MHz", "methods_and_checks": ["These are calculated by DFT in VASP, in HSE06, a dielectric-dependent PBE0, r²SCAN and PBEsol, all at HSE06's static structure, with no spin–orbit coupling. Even in the hybrids, a small isotropic part can be off by tens of per cent or more for that reason, as each record's tests on radicals show. Each cell has one k-point. For the same spin density a coupling goes as 1/S. Against measured couplings, HSE06's median error in size was 7% for nuclei other than transition-metal guests' own, which passed our check, and 39% for those, which missed it: d³ and d⁵ ions were too small, and the d⁷ and d⁸ ions of Co, Ni and Cu too large."], "members": [{"member": "Be_Ga, S = 1/2", "note": "on site 1 of Ga's 2 kinds (4 O at a mean 1.84 Å in the crystal) and site 2 of Ga's 2 kinds (6 O at a mean 2.00 Å in the crystal)", "HSE06": -320.0, "DD-PBE0": -322.0, "r²SCAN": -357.0, "PBEsol": -234.0}, {"member": "Ca_Ga, S = 1/2", "note": "on site 1 of Ga's 2 kinds (4 O at a mean 1.84 Å in the crystal) and site 2 of Ga's 2 kinds (6 O at a mean 2.00 Å in the crystal)", "HSE06": -305.0, "DD-PBE0": -309.0, "r²SCAN": -315.0, "PBEsol": -200.0}, {"member": "Fe_Ga, S = 5/2", "note": "on site 1 of Ga's 2 kinds (4 O at a mean 1.84 Å in the crystal) and site 2 of Ga's 2 kinds (6 O at a mean 2.00 Å in the crystal)", "HSE06": -19.7, "DD-PBE0": -19.6, "r²SCAN": -21.9, "PBEsol": -20.4}, {"member": "Mg_Ga, S = 1/2", "note": "on site 1 of Ga's 2 kinds (4 O at a mean 1.84 Å in the crystal) and site 2 of Ga's 2 kinds (6 O at a mean 2.00 Å in the crystal)", "HSE06": -305.0, "DD-PBE0": -310.0, "r²SCAN": -313.0, "PBEsol": -197.0}, {"member": "Ti_Ga, S = 1/2", "note": "on site 1 of Ga's 2 kinds (4 O at a mean 1.84 Å in the crystal) and site 2 of Ga's 2 kinds (6 O at a mean 2.00 Å in the crystal); the PAW file's error in its metal's a is large", "HSE06": 7.6, "DD-PBE0": 7.48, "r²SCAN": 3.95, "PBEsol": 1.16}, {"member": "Zn_Ga, S = 1/2", "note": "on site 1 of Ga's 2 kinds (4 O at a mean 1.84 Å in the crystal) and site 1 of Ga's 2 kinds (4 O at a mean 1.84 Å in the crystal)", "HSE06": -316.0, "DD-PBE0": -320.0, "r²SCAN": -333.0, "PBEsol": -215.0}], "agreement": {"margin": 1.0, "all methods": {"on_each_member's_sign": {"agree": 6, "disagree": 0}, "on_each_pair's_order": {"agree": 14, "disagree": 0, "too_close_to_tell": 1}}, "DD-PBE0 against HSE06": {"on_each_member's_sign": {"agree": 6, "disagree": 0}, "on_each_pair's_order": {"agree": 14, "disagree": 0, "too_close_to_tell": 1}, "mean_difference": -2.5, "mean_absolute_difference_as_percent_of_the_mean_size": 1.2, "mean_absolute_difference_in_changes_between_members_as_percent_of_their_mean_size": 1.5}, "r²SCAN against HSE06": {"on_each_member's_sign": {"agree": 6, "disagree": 0}, "on_each_pair's_order": {"agree": 14, "disagree": 0, "too_close_to_tell": 1}, "mean_difference": -13.0, "mean_absolute_difference_as_percent_of_the_mean_size": 6.1, "mean_absolute_difference_in_changes_between_members_as_percent_of_their_mean_size": 8.6}, "PBEsol against HSE06": {"on_each_member's_sign": {"agree": 6, "disagree": 0}, "on_each_pair's_order": {"agree": 14, "disagree": 0, "too_close_to_tell": 1}, "mean_difference": 65.5, "mean_absolute_difference_as_percent_of_the_mean_size": 32.0, "mean_absolute_difference_in_changes_between_members_as_percent_of_their_mean_size": 35.8}}}]}